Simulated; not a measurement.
{"material": "R-3m As(0001) on R-3 YI₃(0001)", "family": "metals on semiconductors and insulators", "design": {"substrate": "YI3", "film": "As", "fit": 1}, "method": "One abrupt interface between two stoichiometric slabs in vacuum, at 0 K, with the film strained to the substrate. Indices are on the axes of each space group's standard setting. Each crystal was relaxed beforehand in r²SCAN+rVV10 in VASP. The learned potential PET-MAD ranked its faces and endings, and with D3 chose the arrangement, and but for magnetic metals and some other magnets set the film's thinning and inner displacements and each slab's far face, which DFT holds as they are. r²SCAN+rVV10 in our DFT code (PAW, 480 eV, dipole correction) relaxed up to 6 Å on each side of the interface, and the same atoms of each slab alone, for up to three pairs of endings. The values are those of the pair with the highest work of separation less the cost of its two cuts, which is the potential's less what the bare slabs gain in DFT. Band edges are those of the unstrained bulk crystals in HSE06, plus any spin–orbit shift from r²SCAN in VASP, lined up by the atoms' potentials in each slab's middle, and followed to the interface along any field there.", "check_against_measurements": {"summary": "The barriers were compared with published measurements on 249 pairs, whatever face was measured and with a pair's two barriers related by its measured gap, and were 0.45 eV off for electrons and 0.53 for holes (root mean square), with the largest misses on wide gaps. Their differences between two substrates under one metal beat predicting none, though for electrons only narrowly without the gaps of over 5 eV, but those between two metals on one substrate didn't: they were 0.44 eV off against 0.38, though 70% of those measured at 0.2 eV or more had the right sign. The works were compared with those of 62 pairs, mostly from liquid drops on ceramics or glass and then raised by 28% (the median by which the solid metals' calculated surface energies exceed their liquids' measured surface tensions), and were 0.76 J/m² too high on average, most of all on nitrides, SiC and diamond, and their differences were worse than predicting none (1.04 against 0.54 J/m²). The dipole is unchecked. Where two metals' barriers were calculated to differ by 0.65 eV or more, the measured difference was typically a third of that, so a ranking of metals is the calculation's, and may not hold in real contacts. The 25 electron barriers that were calculated at 0.6 eV or less, with 1.5 eV or more for holes, were 0.5 eV too low on average. About a fifth of the library was added after this comparison: most of its magnets, ordered alloys and semimetals, every crystal of over 24 atoms, and those with Pr, Nd or a noble gas. Eleven electron barriers with those metals, seven of them Cr's, were then 0.77 eV off, or 0.43 without Cr on BN, which was 2.2 eV too low. Three more were stopped unfinished.", "properties": {"electron barrier": {"bar": "missed, with an error in a change of substrate of 0.63 eV, against a bar of 0.40 and 1.31 for predicting no change", "least_change_taken_as_resolved": "0.65 eV"}, "hole barrier": {"bar": "missed, with an error in a change of substrate of 0.80 eV, against a bar of 0.40 and 1.71 for predicting no change", "least_change_taken_as_resolved": "0.8 eV"}}, "failed": {"a barrier's change between two metals on one substrate": "an error of 0.44 eV, against a bar of 0.40 and 0.38 for predicting no change", "work of separation": "an error in a change of 1.04 J/m², against a bar of 0.45 and 0.54 for predicting no change"}}, "known_limit": "Against measurements of liquid metals on crystals with a gap, this method's works of separation did worse than predicting no change. They are those of ideal, clean faces, and can be many times the measured ones, above all on diamond, SiC and nitrides. Our DFT code often warns that a k-mesh, which is shifted off Γ, lacks the crystal's symmetry. For 107 bulk crystals with that warning, the HSE06 gaps were within 0.1 eV of VASP's. Its effect on the slabs is untested.", "warnings": ["Nothing tests how far the two crystals would react in time, or whether this interface could be grown. Other faces, endings or oxygen contents can give very different values."], "caution": "Some of these results are doubtful; see the notes after them.", "substrate": {"formula": "YI3", "space_group": "R-3", "lattice_lengths_A": [7.508, 7.508, 20.867], "face": "(0001)", "cells_in_the_ending": 1, "outer_planes_before_relaxing": "I₃, Y₂ at 1.8 Å", "on_the_relaxed_bare_face": "each element's outermost atom lies at a depth of 0.0 Å for I and 1.8 Å for Y", "hse06_gap_eV": 3.38, "r2scan_rvv10_gap_without_spin_orbit_coupling_eV": 3.11, "spin_orbit_coupling_included": true, "bare_ionisation_energy_eV": 6.67, "bare_electron_affinity_eV": 3.29}, "film": {"formula": "As", "space_group": "R-3m", "lattice_lengths_A": [3.765, 3.765, 10.711], "face": "(0001)", "cells_in_the_ending": 1, "outer_planes_before_relaxing": "As, As at 1.3 Å", "note": "The lattice lengths are the unstrained crystal's, and the bare levels the strained film's.", "bare_work_function_eV": 4.41}, "fit": "4 cells of As(0001) on 1 of YI₃(0001), with [11-20] along [1-210], in 48.8 Å² and 56 atoms; the film is strained by −0.3% and −0.3% in the plane and +1.1% along its normal", "values": {"electron_barrier_eV": 0.98, "hole_barrier_eV": 2.4, "work_of_separation_J_per_m2": 0.2, "shortest_distance_across_A": 3.79, "interface_dipole_eV": 0.14}, "standard_errors": {}, "definitions": {"electron_barrier_eV": "The substrate's conduction edge less the Fermi level.", "hole_barrier_eV": "The Fermi level less the substrate's valence edge.", "work_of_separation_J_per_m2": "The energy to part the interface into two relaxed slabs, with the film still strained.", "shortest_distance_across_A": "The shortest distance between an atom of the substrate and one of the film.", "interface_dipole_eV": "How far joining raises the film's levels against the substrate's, from where a common vacuum level puts them."}, "search": ["the learned potential PET-MAD, with D3's dispersion, relaxed 32 placings, and has a work of separation of 0.20 J/m² for this one", "YI₃ ends, before relaxing and in one cell of its face, in I₃, Y₂ at 1.8 Å", "As ends, before relaxing and in one cell of its face, in As, As at 1.3 Å"], "other_endings": [], "bonding": "shortest distance across 3.79 Å (As–I, the film's atom first); contacts within 1.17 times their covalent radii and 0.7 Å of both atoms' shortest: none", "structure": {"cell_A": [[7.508, 0.0, 0.0], [-3.754, 6.502, 0.0], [0.0, 0.0, 48.0]], "symbols": "I I I Y Y I I I I I I Y Y I I I I I I Y Y I I I As As As As As As As As As As As As As As As As As As As As As As As As As As As As As As As As", "substrate_atoms": 24, "positions_from_the_learned_potential_A": [[-1.29, 6.43, 7.42], [2.46, 4.4, 7.42], [-1.17, 2.16, 7.41], [3.75, 6.5, 9.18], [-0.01, 4.33, 9.17], [-2.47, 4.4, 10.93], [1.29, 6.43, 10.93], [1.17, 2.17, 10.92], [2.47, 4.27, 14.38], [6.22, 2.23, 14.38], [2.58, 0.01, 14.38], [-0.0, 4.33, 16.12], [3.75, 2.17, 16.14], [1.28, 2.23, 17.89], [-2.46, 4.27, 17.89], [1.18, 6.5, 17.89], [6.21, 2.14, 21.34], [2.45, 0.09, 21.34], [2.55, 4.36, 21.35], [3.74, 2.2, 23.09], [-0.02, 0.04, 23.07], [5.04, 0.1, 24.84], [1.29, 2.1, 24.86], [4.91, 4.38, 24.82], [1.78, 5.76, 40.59], [-0.09, 0.34, 39.29], [1.78, 1.42, 36.97], [1.78, 5.75, 35.68], [-0.1, 0.34, 33.36], [1.78, 1.42, 32.07], [1.78, 5.77, 29.74], [-0.1, 0.34, 28.44], [-1.97, 5.76, 40.59], [3.66, 0.34, 39.29], [5.53, 1.42, 36.97], [-1.98, 5.75, 35.68], [3.65, 0.34, 33.36], [5.53, 1.42, 32.07], [-1.98, 5.76, 29.75], [3.64, 0.35, 28.45], [3.66, 2.51, 40.59], [-1.97, 3.59, 39.29], [-0.1, 4.67, 36.97], [3.65, 2.5, 35.68], [-1.98, 3.59, 33.36], [-0.1, 4.67, 32.07], [3.65, 2.51, 29.76], [-1.96, 3.57, 28.47], [-0.09, 2.51, 40.59], [1.78, 3.59, 39.29], [3.66, 4.67, 36.97], [-0.1, 2.5, 35.68], [1.78, 3.59, 33.36], [3.65, 4.67, 32.07], [-0.08, 2.5, 29.75], [1.79, 3.61, 28.45]], "relaxed_positions_A": [[-1.29, 6.43, 7.42], [2.46, 4.4, 7.42], [-1.17, 2.16, 7.41], [3.75, 6.5, 9.18], [-0.01, 4.33, 9.17], [-2.47, 4.4, 10.93], [1.29, 6.43, 10.93], [1.17, 2.17, 10.92], [2.47, 4.27, 14.38], [6.22, 2.23, 14.38], [2.58, 0.01, 14.38], [0.0, 4.33, 16.12], [3.75, 2.17, 16.14], [1.28, 2.23, 17.89], [-2.46, 4.27, 17.89], [1.18, 6.5, 17.89], [6.21, 2.14, 21.33], [2.46, 0.09, 21.33], [2.55, 4.36, 21.33], [3.74, 2.2, 23.09], [-0.01, 0.03, 23.06], [5.05, 0.1, 24.84], [1.28, 2.11, 24.85], [4.91, 4.38, 24.82], [1.79, 5.76, 40.58], [-0.09, 0.34, 39.28], [1.78, 1.42, 36.96], [1.78, 5.75, 35.67], [-0.09, 0.33, 33.35], [1.78, 1.42, 32.07], [1.78, 5.77, 29.75], [-0.1, 0.34, 28.44], [-1.97, 5.76, 40.58], [3.66, 0.34, 39.28], [5.54, 1.42, 36.96], [-1.97, 5.75, 35.67], [3.66, 0.33, 33.35], [5.53, 1.42, 32.07], [-1.98, 5.75, 29.76], [3.64, 0.34, 28.46], [3.66, 2.5, 40.58], [-1.97, 3.59, 39.28], [-0.09, 4.67, 36.96], [3.66, 2.5, 35.67], [-1.97, 3.58, 33.35], [-0.1, 4.67, 32.07], [3.65, 2.51, 29.76], [-1.97, 3.58, 28.47], [-0.09, 2.5, 40.58], [1.79, 3.59, 39.28], [3.66, 4.67, 36.96], [-0.09, 2.5, 35.67], [1.78, 3.58, 33.35], [3.65, 4.67, 32.07], [-0.08, 2.5, 29.76], [1.78, 3.6, 28.45]], "largest_force_eV_per_A": 0.021}, "notes_on_the_results": {"warnings": ["As has few states at its Fermi level, which its faces, strain or doping can therefore move, and it's calculated without spin–orbit coupling."]}, "run_times": ["structure search with the learned potential PET-MAD and D3 (56 atoms): 109 s on 16 vCPUs (AMD EPYC).", "r²SCAN+rVV10 potentials and edges of a bulk crystal in our DFT code (8 atoms): 7 s on 16 vCPUs (AMD EPYC).", "HSE06 band edges of a bulk crystal in our DFT code (8 atoms): 19 s on 16 vCPUs (Intel Xeon).", "r²SCAN+rVV10 relaxation of a slab in our DFT code, 3 runs (24 to 56 atoms): 44 to 237 s each on 16 vCPUs (Intel Xeon).", "r²SCAN+rVV10 single point of a slab in our DFT code, 3 runs (24 to 56 atoms): 128 to 459 s each on 16 vCPUs (Intel Xeon)."]}